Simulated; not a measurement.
{"property": "how strain changes a point defect's energies", "host": "α-quartz", "formula": "SiO2", "defect": "C on a site of O paired with an interstitial Cu", "symbol": "C_O–Cu_i", "method": "Plane-wave PAW DFT, in a supercell of 144 sites with one k-point away from Γ, Gaussian smearing of 0.01 eV and no symmetry, at 0 K and without vibrations, dispersion or spin–orbit coupling. Each charge starts from its own lowest site, structure and spin, which a search of many sites, rebonded shapes and random moves had found in r²SCAN and HSE06, without strain and with an older build. HSE06 relaxed the atoms to 0.005 eV/Å without strain, and to 0.01 at each strain of the series. DD-r²SCAN, r²SCAN and HSEsol each moved the atoms again, without strain. Each method has its own lattice and elastic constants, and its cutoff's middle is 510 eV in HSE06, 570 eV in DD-r²SCAN, 570 eV in r²SCAN and 570 eV in HSEsol. DD-r²SCAN is a dielectric-dependent global hybrid on r²SCAN, whose 41.7% of exact exchange is the inverse of r²SCAN's optical permittivity. G₀W₀ gives only the slope of the host's gap, on r²SCAN's orbitals and lattice and among 4×4×2 k-points, and warned that its gap or screening isn't converged. Each relaxed cell was searched for lower electronic states, with an open shell's net spin held. A strained one starts from the unstrained structure and magnetic order, so another form may come lower under strain. Dipoles come from the stress less the perfect supercell's, averaged over the defect's own symmetry. Charged formation energies have Kumagai and Oba's correction, with r²SCAN's static permittivity and its slope in the strain. Their dipoles take the band edge's own slope, in place of the program's estimated offset.", "known_error": "Against measurements, and as a share of their mean size, HSE06 missed the volumes of 12 dopants in Si, Ge, GaAs and diamond by 20% on average, the pressure shifts of 16 levels in Si, Ge, GaAs and InP by 19%, and the traceless dipoles of 6 defects in Si and diamond by 26%, with every clear sign right. Most of those levels' shifts are largely the band's own. No other host was checked, and so no oxide or nitride.", "definitions": "Strain and stress are positive in tension. The conventional cell's a lies along x and its b in the plane of x and y, and tensors are listed as xx, yy, zz, yz, xz and xy. The elastic dipole is minus the formation energy's slope in the strain, with the atoms' chemical potentials fixed. The relaxation volume is that energy's slope in the pressure, where 1 Å³ is 6.24 meV/GPa. It's the crystal's change of volume at a fixed number of sites. An atom's listed neighbours are only its nearest, and may leave out bonds that are over about a tenth longer. A charged defect's values depend on where its electrons go, and have the Fermi level tied to the valence band's top unless they name the conduction band. Where a strain splits either edge, dipoles and slopes take its mean, while the series takes the highest valence state and the lowest conduction one. Under biaxial strain the crystal is a film on the named plane with a free face, and under uniaxial stress a bar along the named direction with free sides, both by linear elasticity. Planes or directions that are alike in HSE06 are listed apart where another method tells them apart. They may be alike only by chance. Otherwise that method's state has less symmetry, or a slight distortion was averaged away in HSE06, and then which of them is singled out is arbitrary. Slopes are for the printed orientation under each equivalent plane or direction. The series takes at each sign the one that lowers the energy most, as if the defect could turn. Each charge is oriented and turned by itself, so the difference of two charges' printed slopes needn't be a level's. The values hold only for the printed form and its copies under the host's symmetry. Any form on an unlike site or along an unlike bond wasn't strained, though it can lie close in energy and have slopes of the other sign.", "notes": ["In this host relaxation volumes, and the slopes that follow from them, can depend on the supercell's size. In r²SCAN a larger supercell changed 5 of 14 tested states' relaxation volumes in this host by 12 to 26%.", "A charged state's volume from the pressure series' energies is rough in this host. A level that involves a strongly relaxed state can depend on the cell. ", "At the charge +1: Another spin lay close in the search, so the spin is uncertain.", "By the search it can also take the charge -3, +2 and +3, at which it wasn't strained.", "All the methods share a supercell and k-point that needn't have the host's symmetry. Where an unpaired electron has nearly equal orbitals to choose from, that can pick one or turn the dipole.", "DD-r²SCAN has no value for the charge -1, since an atom moved 0.72 Å from HSE06's structure.", "The series has no value for the charge -1 at a biaxial strain of +2%, since the whole supercell distorted, so the strained host may not be stable around it."], "host_crystal": {"space_group": "P3_221", "a_b_c_Å": {"HSE06": [4.982, 4.982, 5.467], "DD-r²SCAN": [4.904, 4.904, 5.392], "r²SCAN": [4.919, 4.919, 5.416], "HSEsol": [4.932, 4.932, 5.418]}, "volume_per_atom_Å3": {"HSE06": 13.06, "DD-r²SCAN": 12.48, "r²SCAN": 12.61, "HSEsol": 12.68}, "bulk_modulus_GPa": {"HSE06": 32, "DD-r²SCAN": 36, "r²SCAN": 38, "HSEsol": 31}, "elastic_constants_in_HSE06_GPa": {"C11": 87, "C12": -3, "C13": 7, "C14": 20, "C24": -20, "C33": 94, "C44": 55, "C56": 20, "C66": 45}, "band_gap_eV": {"HSE06": 7.7, "DD-r²SCAN": 10.63, "r²SCAN": 6.61, "HSEsol": 7.73}, "gap_under_pressure_meV_per_GPa": {"HSE06": 105.0, "DD-r²SCAN": 129.0, "r²SCAN": 93.1, "HSEsol": 104.0, "G₀W₀": 77.2}, "dipole_to_add_per_unit_charge_for_the_conduction_band_in_HSE06_eV": [3.5, 3.5, 3.0, 0.0, 0.0, 0.0]}, "states": [{"charge": 1, "net_spin_μB": 2, "structure_in_HSE06": {"point_group_within_0.04_Å": "1", "in_words": "One C has 2 Si at 1.80 Å and 1 Cu at 1.90 Å, and lies on a site of O, which in the perfect crystal has 2 neighbours at a mean 1.61 Å. One Cu lies between the sites, with 1 C at 1.90 Å, 3 O at 2.05 to 2.12 Å and 1 Si at 2.65 Å. The host's other largest moves are O by 0.33 Å. The largest moments, in μB, are 0.92 on C, 0.58 on Cu, 0.11 on Si and 0.11 on Si.", "nearest_atoms_Å": ["Cu 0.72 0.28 -0.58", "C -0.72 -0.42 0.46", "Si -1.93 0.37 -0.61", "Si -0.24 -1.90 1.38", "O 2.42 -0.74 -1.26", "O -0.82 1.07 -1.67", "O 2.42 1.32 0.16", "O -2.83 -0.67 -1.43"]}, "Bader_charges_and_volumes_in_HSE06": "C -1.71 e and 19.6 Å³; Cu +0.93 e and 13.1 Å³; the perfect host's O -1.68 e and 18.2 Å³; the perfect host's Si +3.35 e and 2.7 Å³", "elastic_dipole_eV": {"HSE06": [2.8, 5.4, 2.8, -1.8, 1.0, -1.9], "DD-r²SCAN": [2.9, 6.0, 3.0, -2.2, 1.5, -2.3], "r²SCAN": [3.1, 5.6, 3.4, -2.3, 1.2, -1.8], "HSEsol": [2.3, 5.2, 2.7, -2.0, 1.0, -1.8]}, "relaxation_volume_Å3": {"HSE06": 18.8, "DD-r²SCAN": 18.0, "r²SCAN": 17.3, "HSEsol": 17.9}, "relaxation_volume_with_the_Fermi_level_at_the_conduction_band_Å3": {"HSE06": 35.6, "DD-r²SCAN": 38.7, "r²SCAN": 32.2, "HSEsol": 34.5}, "slopes_of_the_formation_energy": {"meV_per_%_of_biaxial_strain": {"(0 0 1)": {"HSE06": -78, "DD-r²SCAN": -85, "r²SCAN": -80, "HSEsol": -72}}, "meV_per_%_of_strain_under_uniaxial_stress": {"[1 0 0]": {"HSE06": -31, "DD-r²SCAN": -27, "r²SCAN": -27, "HSEsol": -24}, "[1 1 0]": {"HSE06": -21, "DD-r²SCAN": -12, "r²SCAN": -15, "HSEsol": -15}, "[0 1 0]": {"HSE06": -61, "DD-r²SCAN": -69, "r²SCAN": -58, "HSEsol": -57}}}}, {"charge": 0, "net_spin_μB": 1, "structure_in_HSE06": {"point_group_within_0.04_Å": "1", "in_words": "One C has 2 Si at 1.77 Å and 1 Cu at 1.82 Å, and lies on a site of O, which in the perfect crystal has 2 neighbours at a mean 1.61 Å. One Cu lies between the sites, with 1 C at 1.82 Å and 1 O at 1.95 Å. The host's other largest moves are O by 0.39 Å and O by 0.34 Å. The largest moments, in μB, are 0.57 on C and 0.15 on Cu.", "nearest_atoms_Å": ["C -0.78 -0.47 0.07", "Cu 0.78 0.47 -0.07", "Si -1.91 0.28 -1.07", "Si -0.31 -1.97 0.87", "O 2.51 1.35 -0.21", "O -1.07 1.01 -2.29", "O -2.90 -0.77 -1.82"]}, "Bader_charges_and_volumes_in_HSE06": "C -1.99 e and 20.2 Å³; Cu +0.55 e and 16.0 Å³", "elastic_dipole_eV": {"HSE06": [3.9, 7.4, 4.7, -2.7, 1.4, -1.0], "DD-r²SCAN": [4.9, 8.0, 5.2, -3.1, 1.7, -0.9], "r²SCAN": [4.9, 7.8, 5.1, -2.9, 1.9, -1.0], "HSEsol": [3.8, 7.1, 4.4, -2.8, 1.6, -0.9]}, "relaxation_volume_Å3": {"HSE06": 27.1, "DD-r²SCAN": 27.1, "r²SCAN": 25.3, "HSEsol": 26.8}, "slopes_of_the_formation_energy": {"meV_per_%_of_biaxial_strain": {"(0 0 1)": {"HSE06": -106, "DD-r²SCAN": -120, "r²SCAN": -116, "HSEsol": -104}}, "meV_per_%_of_strain_under_uniaxial_stress": {"[1 0 0]": {"HSE06": -43, "DD-r²SCAN": -46, "r²SCAN": -42, "HSEsol": -40}, "[1 1 0]": {"HSE06": -42, "DD-r²SCAN": -39, "r²SCAN": -35, "HSEsol": -35}, "[0 1 0]": {"HSE06": -68, "DD-r²SCAN": -69, "r²SCAN": -67, "HSEsol": -64}}}}, {"charge": -1, "net_spin_μB": 0, "structure_in_HSE06": {"point_group_within_0.1_Å": "1", "in_words": "One C has 3 Si at 1.75 to 1.76 Å, and lies 0.40 Å from a site of O, which in the perfect crystal has 2 neighbours at a mean 1.61 Å. One Cu lies between the sites, with 2 O at 1.78 to 1.88 Å. One Si lies between the sites, with 3 O at 1.64 to 1.71 Å and 1 C at 1.75 Å. A site of Si, which in the perfect crystal has 4 neighbours at a mean 1.61 Å, is empty, with 3 O at 1.72 to 1.77 Å and 1 O at 2.27 Å from its middle. In all, the count of empty sites is 1, and that of guests and atoms off their own sites 4. The host's other largest moves are O by 0.63 Å, O by 0.45 Å, O by 0.42 Å and O by 0.42 Å.", "nearest_atoms_Å": ["C -0.25 -2.15 -1.94", "Si 0.14 -0.92 -0.75", "O 0.24 1.75 2.06", "Cu -0.45 1.47 0.45", "O -0.17 -1.26 0.81", "O 1.64 -0.24 -0.66", "O -0.82 0.46 -1.09", "Si 0.23 -3.79 -1.50", "Si -1.20 -1.69 -3.34", "O 0.87 4.11 2.91", "O -2.32 -0.53 -2.97", "O 1.65 5.41 4.98"]}, "Bader_charges_and_volumes_in_HSE06": "C -2.88 e and 23.0 Å³; Cu +0.69 e and 16.7 Å³; Si +3.21 e and 3.3 Å³", "elastic_dipole_eV": {"HSE06": [4.7, 4.7, 6.0, -1.9, 3.4, 1.1], "r²SCAN": [6.7, 4.7, 7.8, -0.9, 3.2, 0.6], "HSEsol": [5.3, 4.0, 6.5, -1.4, 3.2, 0.7]}, "relaxation_volume_Å3": {"HSE06": 25.4, "r²SCAN": 26.3, "HSEsol": 26.8}, "relaxation_volume_with_the_Fermi_level_at_the_conduction_band_Å3": {"HSE06": 8.6, "r²SCAN": 11.3, "HSEsol": 10.1}, "slopes_of_the_formation_energy": {"meV_per_%_of_biaxial_strain": {"(0 0 1)": {"HSE06": -85, "r²SCAN": -96, "HSEsol": -85}}, "meV_per_%_of_strain_under_uniaxial_stress": {"[1 0 0]": {"HSE06": -48, "r²SCAN": -55, "HSEsol": -51}, "[1 1 0]": {"HSE06": -35, "r²SCAN": -29, "HSEsol": -27}, "[0 1 0]": {"HSE06": -38, "r²SCAN": -36, "HSEsol": -36}}}}], "levels": [{"transition": "(+1/0)", "above_the_valence_band_eV": {"HSE06": 3.09, "DD-r²SCAN": 5.04, "r²SCAN": 2.3, "HSEsol": 3.11}, "growth_of_its_distance_from_the_valence_band_meV_per_GPa": {"HSE06": 52, "DD-r²SCAN": 56, "r²SCAN": 50, "HSEsol": 56}, "growth_of_its_distance_from_the_conduction_band_meV_per_GPa": {"HSE06": 53, "DD-r²SCAN": 73, "r²SCAN": 43, "HSEsol": 48}}, {"transition": "(0/-1)", "above_the_valence_band_eV": {"HSE06": 5.27, "r²SCAN": 4.57, "HSEsol": 5.26}, "growth_of_its_distance_from_the_valence_band_meV_per_GPa": {"HSE06": -10, "r²SCAN": 6, "HSEsol": 0}, "growth_of_its_distance_from_the_conduction_band_meV_per_GPa": {"HSE06": 116, "r²SCAN": 87, "HSEsol": 104}}], "agreement_of_the_methods": "Each of the defect's volumes and slopes has 3 to 4 methods. Of the 21 that aren't close to zero, they differ on the sign of 1 (the shift of (0/-1) from the valence band), and their range is a median 15% of the largest size. They differ on the order of the charges' volumes.", "series_in_HSE06": {"hydrostatic_pressure": {"volume_change_%": [-1.5, 0.0, 1.5], "pressure_GPa": [0.52, 0.0, -0.45], "band_gap_eV": [7.754, 7.702, 7.649], "charge_+1": {"change_in_formation_energy_meV": [57, 0, -50], "the_same_at_the_conduction_band_meV": [109, 0, -103], "mean_distance_from_C_to_its_2_nearest_Si_Å": [1.798, 1.8, 1.802], "mean_distance_from_Cu_to_its_1_nearest_C_Å": [1.903, 1.904, 1.904]}, "charge_0": {"change_in_formation_energy_meV": [83, 0, -78], "mean_distance_from_C_to_its_2_nearest_Si_Å": [1.764, 1.767, 1.769], "mean_distance_from_Cu_to_its_1_nearest_C_Å": [1.82, 1.821, 1.823]}, "charge_-1": {"change_in_formation_energy_meV": [80, 0, -78], "mean_distance_from_C_to_its_3_nearest_Si_Å": [1.754, 1.757, 1.76], "mean_distance_from_Cu_to_its_2_nearest_O_Å": [1.831, 1.828, 1.826]}, "(+1/0)_above_the_valence_band_eV": [3.116, 3.09, 3.061], "(0/-1)_above_the_valence_band_eV": [5.263, 5.266, 5.267]}, "biaxial_strain_on_(0 0 1)": {"strain_%": [-2.0, -1.0, 0.0, 1.0, 2.0], "stress_GPa": [-1.82, -0.88, 0.0, 0.78, 1.53], "volume_change_per_unit_strain": 1.85, "band_gap_eV": [7.834, 7.768, 7.702, 7.633, 7.55], "rise_of_the_valence_top_beyond_its_mean_slope_meV": [-1, -1, 0, 4, 21], "charge_+1": {"change_in_formation_energy_meV": [163, 79, 0, -72, -125], "the_same_at_the_conduction_band_meV": [295, 145, 0, -141, -277], "mean_distance_from_C_to_its_2_nearest_Si_Å": [1.795, 1.798, 1.8, 1.802, 1.805], "mean_distance_from_Cu_to_its_1_nearest_C_Å": [1.901, 1.903, 1.904, 1.903, 1.903]}, "charge_0": {"change_in_formation_energy_meV": [229, 110, 0, -102, -196], "mean_distance_from_C_to_its_2_nearest_Si_Å": [1.759, 1.763, 1.767, 1.77, 1.774], "mean_distance_from_Cu_to_its_1_nearest_C_Å": [1.817, 1.819, 1.821, 1.823, 1.825]}, "charge_-1": {"change_in_formation_energy_meV": [179, 87, 0, -94, null], "mean_distance_from_C_to_its_3_nearest_Si_Å": [1.751, 1.754, 1.757, 1.761, null], "mean_distance_from_Cu_to_its_2_nearest_O_Å": [1.841, 1.834, 1.828, 1.822, null]}, "(+1/0)_above_the_valence_band_eV": [3.155, 3.121, 3.09, 3.059, 3.018], "(0/-1)_above_the_valence_band_eV": [5.216, 5.243, 5.266, 5.274, null]}, "uniaxial_stress_along_[1 0 0]_unless_another_is_named": {"strain_%": [-1.0, 0.0, 1.0], "stress_GPa": [-0.8, 0.0, 0.8], "volume_change_per_unit_strain": 0.89, "band_gap_eV": [7.733, 7.702, 7.657], "rise_of_the_valence_top_beyond_its_mean_slope_meV": [0, 0, 13], "charge_+1": {"direction": ["[1 1 0]", null, "[0 1 0]"], "change_in_formation_energy_meV": [20, 0, -47], "the_same_at_the_conduction_band_meV": [51, 0, -93], "mean_distance_from_C_to_its_2_nearest_Si_Å": [1.799, 1.8, 1.803], "mean_distance_from_Cu_to_its_1_nearest_C_Å": [1.906, 1.904, 1.906]}, "charge_0": {"direction": ["[1 1 0]", null, "[0 1 0]"], "change_in_formation_energy_meV": [42, 0, -67], "mean_distance_from_C_to_its_2_nearest_Si_Å": [1.765, 1.767, 1.769], "mean_distance_from_Cu_to_its_1_nearest_C_Å": [1.82, 1.821, 1.822]}, "charge_-1": {"direction": ["[1 1 0]", null, "[1 0 0]"], "change_in_formation_energy_meV": [33, 0, -57], "mean_distance_from_C_to_its_3_nearest_Si_Å": [1.756, 1.757, 1.757], "mean_distance_from_Cu_to_its_2_nearest_O_Å": [1.835, 1.828, 1.83]}, "(+1/0)_above_the_valence_band_eV": [3.112, 3.09, 3.07], "(0/-1)_above_the_valence_band_eV": [5.257, 5.266, 5.276]}}, "run_times": ["HSE06 relaxation and search for lower states of the perfect supercell, in the DFT code (144 atoms): 24 s on one H200.", "HSE06 relaxation and search for lower states, in the DFT code, 3 runs (145 atoms): 29 to 32 s each on one H100.", "HSE06 relaxations and searches for lower states under strain of the perfect supercell, in the DFT code, 2 runs (144 atoms): 36 to 37 s each on one H100.", "HSE06 relaxations and searches for lower states under strain of the perfect supercell, in the DFT code, 3 runs (144 atoms): 38 to 68 s each on one H200.", "HSE06 relaxations and searches for lower states under strain, in the DFT code, 3 runs (145 atoms): 158 to 218 s each on one H100.", "DD-r²SCAN relaxation and search for lower states of the perfect supercell, in the DFT code (144 atoms): 47 s on one H200.", "DD-r²SCAN relaxation and search for lower states, in the DFT code, 3 runs (145 atoms): 58 to 81 s each on one H100.", "r²SCAN relaxation and search for lower states of the perfect supercell, in the DFT code (144 atoms): 97 s on 8 vCPUs (AMD EPYC).", "r²SCAN relaxation and search for lower states, in the DFT code, 3 runs (145 atoms): 197 to 243 s each on 8 vCPUs (AMD EPYC 9755).", "HSEsol relaxation and search for lower states of the perfect supercell, in the DFT code (144 atoms): 46 s on one H200.", "HSEsol relaxation and search for lower states, in the DFT code, 3 runs (145 atoms): 37 to 40 s each on one H100."]}